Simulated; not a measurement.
{"material": "R-3m Sr₂NBr(10-14) on F-43m SiC(110)", "family": "junctions of semiconductors and insulators", "design": {"substrate": "SiC", "film": "Sr2NBr", "fit": 1}, "method": "One abrupt interface between two stoichiometric slabs in vacuum, at 0 K, with the film strained to the substrate. Indices are on the axes of each space group's standard setting. Each crystal was relaxed beforehand in r²SCAN+rVV10 in VASP. The learned potential PET-MAD ranked its faces and endings, and with D3 chose the arrangement, and but for magnetic metals and some other magnets set the film's thinning and inner displacements and each slab's far face, which DFT holds as they are. r²SCAN+rVV10 in our DFT code (PAW, 480 eV, dipole correction) relaxed up to 6 Å on each side of the interface, and the same atoms of each slab alone, for up to three pairs of endings. The values are those of the pair with the highest work of separation less the cost of its two cuts, which is the potential's less what the bare slabs gain in DFT. Band edges are those of the unstrained bulk crystals in HSE06, plus any spin–orbit shift from r²SCAN in VASP, lined up by the atoms' potentials in each slab's middle, and followed to the interface along any field there.", "check_against_measurements": {"summary": "The valence offsets were compared with published measurements on 103 pairs, whatever face was measured, and the conduction offsets on 40, many of them derived from measured gaps. They were 0.91 and 0.93 eV off (root mean square). Half of the valence offsets were within 0.38 eV, but 19 missed by over 1 eV, and the worst by 3.9 eV. Sorted afterwards, those with a face that is said to be made neutral by a partly filled plane, or with a warning of a field, did no better than predicting no change, and those with a gap of over 6 eV were about 1.2 eV off. The work and the dipole are unchecked. About a fifth of the library was added after this comparison: most of its magnets, ordered alloys and semimetals, every crystal of over 24 atoms, and those with Pr, Nd or a noble gas.", "properties": {"valence offset": {"bar": "missed, with a mean error in a change of 0.92 eV, against a bar of 0.35 and 1.76 for predicting no change", "least_change_taken_as_resolved": "0.95 eV"}, "conduction offset": {"bar": "missed, with a mean error in a change of 0.70 eV, against a bar of 0.35 and 1.42 for predicting no change", "least_change_taken_as_resolved": "0.95 eV"}}}, "known_limit": "Our DFT code often warns that a k-mesh, which is shifted off Γ, lacks the crystal's symmetry. For 107 bulk crystals with that warning, the HSE06 gaps were within 0.1 eV of VASP's. Its effect on the slabs is untested.", "warnings": ["Nothing tests how far the two crystals would react in time, or whether this interface could be grown. Other faces, endings or oxygen contents can give very different values."], "substrate": {"formula": "SiC", "space_group": "F-43m", "lattice_lengths_A": [4.35, 4.35, 4.35], "face": "(110)", "cells_in_the_ending": 1, "outer_planes_before_relaxing": "SiC, SiC at 1.5 Å", "on_the_relaxed_bare_face": "each element's outermost atom lies at a depth of 0.0 Å for C and 0.2 Å for Si", "hse06_gap_eV": 2.22, "r2scan_rvv10_gap_without_spin_orbit_coupling_eV": 1.68, "spin_orbit_coupling_included": false, "bare_ionisation_energy_eV": 6.71, "bare_electron_affinity_eV": 4.49}, "film": {"formula": "Sr2NBr", "space_group": "R-3m", "lattice_lengths_A": [3.923, 3.923, 21.849], "face": "(10-14)", "cells_in_the_ending": 1, "outer_planes_before_relaxing": "SrNBr, Sr at 0.5 Å, SrNBr at 3.1 Å", "on_the_relaxed_bare_face": "each element's outermost atom lies at a depth of 0.0 Å for Br, 0.0 Å for Sr and 0.4 Å for N", "note": "The lattice lengths are the unstrained crystal's, and the bare levels the strained film's.", "hse06_gap_eV": 2.88, "r2scan_rvv10_gap_without_spin_orbit_coupling_eV": 2.2, "spin_orbit_coupling_included": true, "bare_ionisation_energy_eV": 3.94, "bare_electron_affinity_eV": 1.06}, "fit": "3 cells of Sr₂NBr(10-14) on 8 of SiC(110), with [20-2-1] along [001], in 107.1 Å² and 276 atoms; the film is strained by +4.5% and +1.4% in the plane and −1.1% along its normal", "values": {"valence_offset_eV": -0.28, "conduction_offset_eV": 0.37, "work_of_separation_J_per_m2": 1.75, "shortest_distance_across_A": 1.81, "interface_dipole_eV": -3.06, "alignment": "straddling (type I), with the lower conduction edge in SiC and the higher valence edge in SiC"}, "standard_errors": {}, "definitions": {"valence_offset_eV": "The film's valence edge less the substrate's.", "conduction_offset_eV": "The film's conduction edge less the substrate's.", "work_of_separation_J_per_m2": "The energy to part the interface into two relaxed slabs, with the film still strained.", "shortest_distance_across_A": "The shortest distance between an atom of the substrate and one of the film.", "interface_dipole_eV": "How far joining raises the film's levels against the substrate's, from where a common vacuum level puts them."}, "search": ["the learned potential PET-MAD, with D3's dispersion, relaxed 32 placings, and has a work of separation of 1.73 J/m² for this one", "SiC ends, before relaxing and in one cell of its face, in SiC, SiC at 1.5 Å", "Sr₂NBr ends, before relaxing and in one cell of its face, in SrNBr, Sr at 0.5 Å, SrNBr at 3.1 Å"], "other_endings": [], "bonding": "shortest distance across 1.81 Å (N–Si, the film's atom first); contacts within 1.17 times their covalent radii and 0.7 Å of both atoms' shortest: N–Si 2.8 per nm² at 1.81–1.82 Å, Sr–C 7.5 per nm² at 2.53–2.76 Å, Sr–Si 2.8 per nm² at 3.01–3.29 Å", "structure": {"cell_A": [[0.0, 8.701, 0.0], [-12.305, 0.0, 0.0], [0.0, 0.0, 50.4]], "symbols": "Si C Si C Si C Si C Si C Si C Si C Si C Si C Si C Si C Si C Si C Si C Si C Si C Si C Si C Si C Si C Si C Si C Si C Si C Si C Si C Si C Si C Si C Si C Si C Si C Si C Si C Si C Si C Si C Si C Si C Si C Si C Si C Si C Si C Si C Si C Si C Si C Si C Si C Si C Si C Si C Si C Si C Si C Si C Si C Si C Si C Si C Si C Si C Si C Si C Si C Si C Si C Si C Si C Si C Si C Si C Si C Si C Si C Si C Si C Si C Si C Si C Si C Si C Si C Si C Si C Si C Si C Si C Si C Si C Si C Si C Si C Si C Si C Sr N Br Sr Sr N Br Sr Sr N Br Sr Sr N Br Sr Sr N Br Sr Sr N Br Sr Sr N Br Sr Sr N Br Sr Sr N Br Sr Sr N Br Sr Sr N Br Sr Sr N Br Sr Sr N Br Sr Sr N Br Sr Sr N Br Sr Sr N Br Sr Sr N Br Sr Sr N Br Sr Sr N Br Sr Sr N Br Sr Sr N Br Sr", "substrate_atoms": 192, "positions_from_the_learned_potential_A": [[-7.69, 1.95, 7.18], [-9.23, 1.13, 6.95], [-9.23, 0.0, 8.42], [-7.69, 3.29, 8.45], [-7.69, 2.17, 10.02], [-9.23, 1.08, 10.0], [-9.23, 0.0, 11.54], [-7.69, 3.27, 11.54], [-7.69, 2.18, 13.08], [-9.23, 1.09, 13.08], [-9.23, 0.0, 14.62], [-7.69, 3.26, 14.62], [-7.69, 2.18, 16.15], [-9.23, 1.09, 16.15], [-9.23, 0.0, 17.69], [-7.69, 3.26, 17.69], [-7.68, 2.18, 19.21], [-9.23, 1.1, 19.19], [-9.23, 8.67, 20.66], [-7.69, 3.27, 20.73], [-7.68, 2.16, 22.24], [-9.23, 1.12, 22.15], [-9.23, 8.54, 23.4], [-7.75, 3.14, 23.77], [-7.69, 6.3, 7.18], [-9.23, 5.48, 6.95], [-9.23, 4.35, 8.42], [-7.69, 7.64, 8.45], [-7.69, 6.52, 10.02], [-9.23, 5.43, 10.0], [-9.23, 4.35, 11.54], [-7.69, 7.62, 11.54], [-7.69, 6.53, 13.08], [-9.23, 5.44, 13.08], [-9.23, 4.35, 14.62], [-7.69, 7.61, 14.62], [-7.69, 6.53, 16.15], [-9.23, 5.44, 16.15], [-9.23, 4.35, 17.69], [-7.69, 7.61, 17.69], [-7.68, 6.51, 19.21], [-9.23, 5.45, 19.2], [-9.23, 4.34, 20.69], [-7.68, 7.6, 20.74], [-7.68, 6.5, 22.29], [-9.23, 5.46, 22.27], [-9.23, 4.0, 23.39], [-7.73, 7.66, 23.77], [-4.62, 1.95, 7.18], [-6.15, 1.13, 6.95], [-6.15, 0.0, 8.42], [-4.62, 3.29, 8.45], [-4.62, 2.17, 10.02], [-6.15, 1.08, 10.0], [-6.15, 0.0, 11.54], [-4.62, 3.27, 11.54], [-4.61, 2.18, 13.08], [-6.15, 1.09, 13.08], [-6.15, 0.0, 14.62], [-4.61, 3.26, 14.62], [-4.61, 2.18, 16.15], [-6.15, 1.09, 16.15], [-6.15, 0.0, 17.69], [-4.61, 3.26, 17.69], [-4.61, 2.2, 19.25], [-6.14, 1.1, 19.22], [-6.13, 8.68, 20.72], [-4.62, 3.28, 20.8], [-4.63, 2.27, 22.41], [-6.14, 1.13, 22.25], [-6.18, 8.52, 23.5], [-4.68, 3.3, 23.9], [-4.62, 6.3, 7.18], [-6.15, 5.48, 6.95], [-6.15, 4.35, 8.42], [-4.62, 7.64, 8.45], [-4.62, 6.52, 10.02], [-6.15, 5.43, 10.0], [-6.15, 4.35, 11.54], [-4.62, 7.62, 11.54], [-4.61, 6.53, 13.08], [-6.15, 5.44, 13.08], [-6.15, 4.35, 14.62], [-4.61, 7.61, 14.62], [-4.61, 6.53, 16.15], [-6.15, 5.44, 16.15], [-6.15, 4.35, 17.69], [-4.61, 7.61, 17.69], [-4.6, 6.52, 19.24], [-6.15, 5.43, 19.25], [-6.15, 4.36, 20.82], [-4.61, 7.59, 20.79], [-4.62, 6.46, 22.37], [-6.18, 5.42, 22.43], [-6.32, 4.23, 24.11], [-4.63, 7.71, 23.8], [-1.54, 1.95, 7.18], [-3.08, 1.13, 6.95], [-3.08, 0.0, 8.42], [-1.54, 3.29, 8.45], [-1.54, 2.17, 10.02], [-3.08, 1.08, 10.0], [-3.08, 0.0, 11.54], [-1.54, 3.27, 11.54], [-1.54, 2.18, 13.08], [-3.08, 1.09, 13.08], [-3.08, 0.0, 14.62], [-1.54, 3.26, 14.62], [-1.54, 2.18, 16.15], [-3.08, 1.09, 16.15], [-3.08, 0.0, 17.69], [-1.54, 3.26, 17.69], [-1.54, 2.2, 19.25], [-3.08, 1.1, 19.24], [-3.08, 0.0, 20.77], [-1.54, 3.28, 20.8], [-1.52, 2.27, 22.41], [-3.08, 1.18, 22.32], [-3.08, 8.56, 23.56], [-1.47, 3.3, 23.9], [-1.54, 6.3, 7.18], [-3.08, 5.48, 6.95], [-3.08, 4.35, 8.42], [-1.54, 7.64, 8.45], [-1.54, 6.52, 10.02], [-3.08, 5.43, 10.0], [-3.08, 4.35, 11.54], [-1.54, 7.62, 11.54], [-1.54, 6.53, 13.08], [-3.08, 5.44, 13.08], [-3.08, 4.35, 14.62], [-1.54, 7.61, 14.62], [-1.54, 6.53, 16.15], [-3.08, 5.44, 16.15], [-3.08, 4.35, 17.69], [-1.54, 7.61, 17.69], [-1.55, 6.51, 19.24], [-3.08, 5.43, 19.26], [-3.08, 4.37, 20.86], [-1.54, 7.59, 20.79], [-1.54, 6.46, 22.38], [-3.08, 5.43, 22.47], [-3.08, 4.21, 24.22], [-1.52, 7.71, 23.8], [-10.77, 1.95, 7.18], [-0.0, 1.13, 6.95], [-0.0, 0.0, 8.42], [-10.77, 3.29, 8.45], [-10.77, 2.17, 10.02], [-0.0, 1.08, 10.0], [-0.0, 0.0, 11.54], [-10.77, 3.27, 11.54], [-10.77, 2.18, 13.08], [0.0, 1.09, 13.08], [-12.3, 0.0, 14.62], [-10.77, 3.26, 14.62], [-10.77, 2.18, 16.15], [-12.3, 1.09, 16.15], [-12.3, 0.0, 17.69], [-10.77, 3.26, 17.69], [-10.77, 2.18, 19.21], [-0.01, 1.1, 19.22], [-0.02, 8.68, 20.72], [-10.77, 3.27, 20.73], [-10.77, 2.16, 22.24], [-0.01, 1.13, 22.25], [-12.28, 8.52, 23.5], [-10.71, 3.14, 23.77], [-10.77, 6.3, 7.18], [-0.0, 5.48, 6.95], [-0.0, 4.35, 8.42], [-10.77, 7.64, 8.45], [-10.77, 6.52, 10.02], [-0.0, 5.43, 10.0], [-0.0, 4.35, 11.54], [-10.77, 7.62, 11.54], [-10.77, 6.53, 13.08], [0.0, 5.44, 13.08], [-12.3, 4.35, 14.62], [-10.77, 7.61, 14.62], [-10.77, 6.53, 16.15], [-12.3, 5.44, 16.15], [-12.3, 4.35, 17.69], [-10.77, 7.61, 17.69], [-10.78, 6.51, 19.21], [-0.01, 5.43, 19.25], [-0.0, 4.36, 20.82], [-10.78, 7.6, 20.74], [-10.78, 6.5, 22.29], [-12.27, 5.42, 22.43], [-12.14, 4.22, 24.11], [-10.72, 7.66, 23.78], [-5.12, 0.93, 43.44], [-7.17, 2.46, 43.05], [-7.18, 6.88, 43.45], [-5.13, 4.28, 43.0], [-7.18, 2.68, 40.61], [-5.12, 4.44, 40.42], [-5.12, 0.04, 40.43], [-7.17, 6.16, 40.2], [-5.12, 4.5, 37.83], [-7.17, 6.25, 37.57], [-7.17, 1.9, 37.57], [-5.12, 8.0, 37.31], [-7.17, 6.32, 34.98], [-5.12, 8.07, 34.72], [-5.12, 3.72, 34.72], [-7.17, 1.12, 34.46], [-5.12, 8.14, 32.13], [-7.17, 1.19, 31.87], [-7.17, 5.54, 31.87], [-5.12, 2.94, 31.61], [-7.17, 1.26, 29.31], [-5.11, 3.05, 29.04], [-5.12, 7.24, 29.08], [-7.16, 4.65, 28.53], [-5.02, 2.86, 26.41], [-3.08, 4.8, 25.92], [-6.97, 0.47, 26.45], [-5.01, 6.54, 26.02], [-9.22, 0.93, 43.44], [-11.28, 2.46, 43.05], [-11.28, 6.88, 43.45], [-9.23, 4.28, 43.0], [-11.28, 2.68, 40.61], [-9.23, 4.44, 40.42], [-9.22, 0.04, 40.43], [-11.27, 6.16, 40.2], [-9.22, 4.5, 37.83], [-11.27, 6.25, 37.57], [-11.27, 1.9, 37.57], [-9.22, 8.0, 37.31], [-11.27, 6.32, 34.98], [-9.22, 8.07, 34.72], [-9.22, 3.72, 34.72], [-11.27, 1.12, 34.46], [-9.22, 8.14, 32.13], [-11.27, 1.19, 31.87], [-11.27, 5.54, 31.87], [-9.22, 2.94, 31.61], [-11.27, 1.26, 29.31], [-9.23, 3.02, 28.86], [-9.23, 7.16, 28.79], [-11.29, 4.65, 28.53], [-9.23, 2.6, 26.04], [-6.72, 4.78, 25.78], [-11.49, 0.47, 26.45], [-9.21, 6.39, 25.61], [-1.02, 0.93, 43.44], [-3.07, 2.46, 43.05], [-3.08, 6.88, 43.45], [-1.02, 4.28, 43.0], [-3.07, 2.68, 40.61], [-1.02, 4.44, 40.42], [-1.02, 0.04, 40.43], [-3.07, 6.16, 40.2], [-1.02, 4.5, 37.83], [-3.07, 6.25, 37.57], [-3.07, 1.9, 37.57], [-1.02, 8.0, 37.31], [-3.07, 6.32, 34.98], [-1.02, 8.07, 34.72], [-1.02, 3.72, 34.72], [-3.07, 1.12, 34.46], [-1.02, 8.14, 32.13], [-3.07, 1.19, 31.87], [-3.07, 5.54, 31.87], [-1.02, 2.94, 31.61], [-3.07, 1.24, 29.37], [-1.05, 3.05, 29.04], [-1.03, 7.23, 29.08], [-3.07, 4.69, 28.75], [-1.13, 2.86, 26.41], [-11.74, 4.77, 25.79], [-3.08, 0.43, 26.46], [-1.13, 6.54, 26.02]], "relaxed_positions_A": [[-7.69, 1.95, 7.18], [-9.23, 1.13, 6.95], [-9.23, 0.0, 8.42], [-7.69, 3.29, 8.45], [-7.69, 2.17, 10.02], [-9.23, 1.08, 10.0], [-9.23, 0.0, 11.54], [-7.69, 3.27, 11.54], [-7.69, 2.18, 13.08], [-9.23, 1.09, 13.08], [-9.23, 0.0, 14.62], [-7.69, 3.26, 14.62], [-7.69, 2.18, 16.15], [-9.23, 1.09, 16.15], [-9.23, 0.0, 17.69], [-7.69, 3.26, 17.69], [-7.68, 2.18, 19.22], [-9.23, 1.1, 19.2], [-9.23, 8.66, 20.67], [-7.68, 3.27, 20.74], [-7.69, 2.16, 22.26], [-9.23, 1.11, 22.16], [-9.23, 8.55, 23.41], [-7.76, 3.13, 23.8], [-7.69, 6.3, 7.18], [-9.23, 5.48, 6.95], [-9.23, 4.35, 8.42], [-7.69, 7.64, 8.45], [-7.69, 6.52, 10.02], [-9.23, 5.43, 10.0], [-9.23, 4.35, 11.54], [-7.69, 7.62, 11.54], [-7.69, 6.53, 13.08], [-9.23, 5.44, 13.08], [-9.23, 4.35, 14.62], [-7.69, 7.61, 14.62], [-7.69, 6.53, 16.15], [-9.23, 5.44, 16.15], [-9.23, 4.35, 17.69], [-7.69, 7.61, 17.69], [-7.67, 6.52, 19.22], [-9.23, 5.45, 19.21], [-9.23, 4.34, 20.7], [-7.68, 7.59, 20.74], [-7.67, 6.5, 22.31], [-9.23, 5.45, 22.3], [-9.23, 4.0, 23.4], [-7.73, 7.67, 23.79], [-4.62, 1.95, 7.18], [-6.15, 1.13, 6.95], [-6.15, 0.0, 8.42], [-4.62, 3.29, 8.45], [-4.62, 2.17, 10.02], [-6.15, 1.08, 10.0], [-6.15, 0.0, 11.54], [-4.62, 3.27, 11.54], [-4.61, 2.18, 13.08], [-6.15, 1.09, 13.08], [-6.15, 0.0, 14.62], [-4.61, 3.26, 14.62], [-4.61, 2.18, 16.15], [-6.15, 1.09, 16.15], [-6.15, 0.0, 17.69], [-4.61, 3.26, 17.69], [-4.61, 2.2, 19.26], [-6.14, 1.09, 19.23], [-6.14, 8.68, 20.73], [-4.61, 3.28, 20.8], [-4.63, 2.26, 22.41], [-6.15, 1.13, 22.26], [-6.18, 8.55, 23.54], [-4.68, 3.28, 23.92], [-4.62, 6.3, 7.18], [-6.15, 5.48, 6.95], [-6.15, 4.35, 8.42], [-4.62, 7.64, 8.45], [-4.62, 6.52, 10.02], [-6.15, 5.43, 10.0], [-6.15, 4.35, 11.54], [-4.62, 7.62, 11.54], [-4.61, 6.53, 13.08], [-6.15, 5.44, 13.08], [-6.15, 4.35, 14.62], [-4.61, 7.61, 14.62], [-4.61, 6.53, 16.15], [-6.15, 5.44, 16.15], [-6.15, 4.35, 17.69], [-4.61, 7.61, 17.69], [-4.6, 6.52, 19.24], [-6.15, 5.43, 19.25], [-6.14, 4.36, 20.83], [-4.61, 7.58, 20.79], [-4.62, 6.47, 22.39], [-6.18, 5.42, 22.44], [-6.32, 4.22, 24.1], [-4.63, 7.71, 23.81], [-1.54, 1.95, 7.18], [-3.08, 1.13, 6.95], [-3.08, 0.0, 8.42], [-1.54, 3.29, 8.45], [-1.54, 2.17, 10.02], [-3.08, 1.08, 10.0], [-3.08, 0.0, 11.54], [-1.54, 3.27, 11.54], [-1.54, 2.18, 13.08], [-3.08, 1.09, 13.08], [-3.08, 0.0, 14.62], [-1.54, 3.26, 14.62], [-1.54, 2.18, 16.15], [-3.08, 1.09, 16.15], [-3.08, 0.0, 17.69], [-1.54, 3.26, 17.69], [-1.54, 2.2, 19.26], [-3.08, 1.09, 19.25], [-3.08, -0.0, 20.78], [-1.54, 3.28, 20.8], [-1.52, 2.26, 22.41], [-3.08, 1.18, 22.33], [-3.08, 8.59, 23.6], [-1.47, 3.28, 23.92], [-1.54, 6.3, 7.18], [-3.08, 5.48, 6.95], [-3.08, 4.35, 8.42], [-1.54, 7.64, 8.45], [-1.54, 6.52, 10.02], [-3.08, 5.43, 10.0], [-3.08, 4.35, 11.54], [-1.54, 7.62, 11.54], [-1.54, 6.53, 13.08], [-3.08, 5.44, 13.08], [-3.08, 4.35, 14.62], [-1.54, 7.61, 14.62], [-1.54, 6.53, 16.15], [-3.08, 5.44, 16.15], [-3.08, 4.35, 17.69], [-1.54, 7.61, 17.69], [-1.55, 6.52, 19.24], [-3.08, 5.43, 19.26], [-3.08, 4.37, 20.86], [-1.54, 7.58, 20.79], [-1.54, 6.47, 22.39], [-3.08, 5.43, 22.49], [-3.08, 4.21, 24.21], [-1.52, 7.71, 23.81], [-10.77, 1.95, 7.18], [-0.0, 1.13, 6.95], [-0.0, 0.0, 8.42], [-10.77, 3.29, 8.45], [-10.77, 2.17, 10.02], [-0.0, 1.08, 10.0], [-0.0, 0.0, 11.54], [-10.77, 3.27, 11.54], [-10.77, 2.18, 13.08], [0.0, 1.09, 13.08], [-12.3, 0.0, 14.62], [-10.77, 3.26, 14.62], [-10.77, 2.18, 16.15], [-12.3, 1.09, 16.15], [-12.3, 0.0, 17.69], [-10.77, 3.26, 17.69], [-10.78, 2.18, 19.22], [-0.01, 1.09, 19.23], [-0.02, 8.68, 20.73], [-10.77, 3.27, 20.74], [-10.77, 2.16, 22.26], [-0.0, 1.13, 22.26], [-12.28, 8.55, 23.54], [-10.7, 3.13, 23.8], [-10.77, 6.3, 7.18], [-0.0, 5.48, 6.95], [-0.0, 4.35, 8.42], [-10.77, 7.64, 8.45], [-10.77, 6.52, 10.02], [-0.0, 5.43, 10.0], [-0.0, 4.35, 11.54], [-10.77, 7.62, 11.54], [-10.77, 6.53, 13.08], [0.0, 5.44, 13.08], [-12.3, 4.35, 14.62], [-10.77, 7.61, 14.62], [-10.77, 6.53, 16.15], [-12.3, 5.44, 16.15], [-12.3, 4.35, 17.69], [-10.77, 7.61, 17.69], [-10.78, 6.52, 19.22], [-0.01, 5.43, 19.25], [-0.01, 4.36, 20.83], [-10.77, 7.59, 20.74], [-10.79, 6.5, 22.31], [-12.28, 5.42, 22.45], [-12.14, 4.22, 24.1], [-10.73, 7.67, 23.79], [-5.12, 0.95, 43.45], [-7.18, 2.48, 43.07], [-7.18, 6.89, 43.47], [-5.13, 4.3, 43.02], [-7.18, 2.69, 40.62], [-5.13, 4.46, 40.44], [-5.13, 0.06, 40.44], [-7.17, 6.18, 40.21], [-5.13, 4.52, 37.85], [-7.18, 6.26, 37.58], [-7.18, 1.91, 37.59], [-5.13, 8.01, 37.32], [-7.18, 6.34, 34.99], [-5.13, 8.08, 34.73], [-5.13, 3.73, 34.73], [-7.18, 1.13, 34.47], [-5.13, 8.16, 32.14], [-7.18, 1.2, 31.88], [-7.18, 5.55, 31.88], [-5.13, 2.95, 31.62], [-7.18, 1.26, 29.34], [-5.1, 3.04, 29.07], [-5.12, 7.25, 29.1], [-7.15, 4.64, 28.56], [-5.03, 2.84, 26.42], [-3.08, 4.79, 25.93], [-7.02, 0.45, 26.48], [-5.01, 6.53, 26.02], [-9.23, 0.95, 43.45], [-11.28, 2.48, 43.07], [-11.28, 6.89, 43.47], [-9.23, 4.3, 43.02], [-11.28, 2.69, 40.62], [-9.23, 4.46, 40.44], [-9.23, 0.06, 40.44], [-11.28, 6.18, 40.21], [-9.23, 4.52, 37.85], [-11.28, 6.26, 37.58], [-11.28, 1.91, 37.59], [-9.23, 8.01, 37.32], [-11.28, 6.34, 34.99], [-9.23, 8.08, 34.73], [-9.23, 3.73, 34.73], [-11.28, 1.13, 34.47], [-9.23, 8.16, 32.14], [-11.28, 1.2, 31.88], [-11.28, 5.55, 31.88], [-9.23, 2.95, 31.62], [-11.27, 1.26, 29.34], [-9.23, 3.02, 28.92], [-9.23, 7.18, 28.87], [-11.3, 4.64, 28.56], [-9.23, 2.63, 26.08], [-6.71, 4.76, 25.79], [-11.43, 0.45, 26.48], [-9.22, 6.41, 25.64], [-1.02, 0.95, 43.45], [-3.08, 2.48, 43.07], [-3.08, 6.89, 43.47], [-1.03, 4.3, 43.02], [-3.08, 2.69, 40.62], [-1.03, 4.46, 40.44], [-1.03, 0.06, 40.44], [-3.07, 6.18, 40.21], [-1.02, 4.52, 37.85], [-3.08, 6.26, 37.58], [-3.08, 1.91, 37.59], [-1.02, 8.01, 37.32], [-3.07, 6.34, 34.99], [-1.02, 8.08, 34.73], [-1.03, 3.73, 34.73], [-3.07, 1.13, 34.47], [-1.02, 8.16, 32.14], [-3.08, 1.2, 31.88], [-3.08, 5.55, 31.88], [-1.02, 2.95, 31.62], [-3.07, 1.24, 29.38], [-1.05, 3.04, 29.07], [-1.03, 7.25, 29.1], [-3.08, 4.68, 28.75], [-1.12, 2.84, 26.42], [-11.74, 4.76, 25.79], [-3.08, 0.42, 26.46], [-1.14, 6.53, 26.02]], "largest_force_eV_per_A": 0.03}, "run_times": ["structure search with the learned potential PET-MAD and D3 (276 atoms): 1,022 s on 16 vCPUs (AMD EPYC).", "r²SCAN+rVV10 potentials and edges of a bulk crystal in our DFT code, 2 runs (2 to 4 atoms): 6 s each on 16 vCPUs (Intel Xeon).", "HSE06 band edges of a bulk crystal in our DFT code, 2 runs (2 to 4 atoms): 7 to 8 s each on 16 vCPUs (AMD EPYC, Intel Xeon).", "r²SCAN+rVV10 relaxation of a slab in our DFT code, 3 runs (84 to 276 atoms): 112 to 1,315 s each on 16 vCPUs (AMD EPYC, Intel Xeon).", "r²SCAN+rVV10 single point of a slab in our DFT code, 3 runs (84 to 276 atoms): 120 to 744 s each on 16 vCPUs (AMD EPYC, Intel Xeon)."]}